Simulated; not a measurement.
{"formula": "Hf2V2O8(SO4)", "space_group": "Cc", "property": "effective masses", "method": {"name": "r²SCAN without spin–orbit coupling or phonons, as the bare bands' conductivity masses, averaged over each edge's carriers at 300 K", "program": "The DFT code and BoltzTraP2 26.3.1", "known_error": "We have no test on bands as narrow as its holes', whose masses depend strongly on the functional, and whose real carriers often hop as small polarons, while in our tests the electrons' masses of 12 semiconductors were 8% off HSE06's."}, "notes": ["A carrier's mass is the harmonic mean over directions.", "The distance to the next band is the least at one k-point, among the states within 0.1 eV of the edge.", "Values are capped at 50 mₑ. A heavier mass is only rough, and the interpolation's noise can make it far too light.", "Coordinates of k are in the reciprocal axes of the conventional cell.", "The remaining notes are on the crystal's structure and ground state.", "In our tests on thirteen oxides of pentavalent V, the gap in r²SCAN was from 13% narrower than the measured one to 30% wider, and more often wider."], "structure": {"cell": {"a": 15.86, "b": 9.116, "c": 9.53, "beta": 124.81}, "sites": [["Hf", "4a", 0, 0.2456, 0], ["Hf", "4a", 0.2198, 0.2494, 0.6469], ["V", "4a", 0.1067, 0.4635, 0.8246], ["V", "4a", 0.2494, 0.1043, 0.3223], ["S", "4a", 0.4705, 0.3866, 0.8273], ["O", "4a", 0.0263, 0.3563, 0.8482], ["O", "4a", 0.0369, 0.4168, 0.1585], ["O", "4a", 0.0588, 0.1818, 0.4835], ["O", "4a", 0.1437, 0.1591, 0.1342], ["O", "4a", 0.1795, 0.3561, 0.7879], ["O", "4a", 0.1853, 0.4374, 0.5039], ["O", "4a", 0.2311, 0.1301, 0.4796], ["O", "4a", 0.2688, 0.0772, 0.8088], ["O", "4a", 0.3491, 0.2103, 0.3621], ["O", "4a", 0.3765, 0.309, 0.7848], ["O", "4a", 0.461, 0.4584, 0.3587], ["O", "4a", 0.4809, 0.3761, 0.6843]], "relaxed_in": "r²SCAN", "starting_structure": "a guess, made by putting other elements into another crystal's structure, and relaxing or resizing it with learned potentials"}, "values": {"electron_mass_mₑ": 2.0, "electron_masses_by_direction_mₑ": {"along c": 1.1, "along b": 1.7, "normal to the bc plane": "over 50"}, "electron_density_of_states_mass_mₑ": 4.2, "effective_density_of_conduction_states_at_300_K_per_cm3": 2.1e+20, "conduction_bottom_at": "zone-boundary point k = (0.5, 0.5, 0)", "distance_to_the_next_conduction_band_eV": 0.1, "hole_mass_mₑ": 4.2, "hole_masses_by_direction_mₑ": {"along c": 2.1, "along b": 4.3, "normal to the bc plane": "over 50"}, "hole_density_of_states_mass_mₑ": 6.2, "effective_density_of_valence_states_at_300_K_per_cm3": 3.9e+20, "valence_top_at": "Γ", "distance_to_the_next_valence_band_eV": 0.04}, "ground_state": {"method": "r²SCAN", "program": "dft", "energy_above_hull_meV_per_atom": 0, "magnetic_order": "none"}, "notes_on_the_results": {"notes": ["Electrons, whose edge lies at the zone-boundary point k = (0.5, 0.5, 0): 1.08 mₑ along c, 1.72 along b and 370 normal to the bc plane, with a harmonic mean of 1.99. Their density-of-states mass, with all bands and valleys, is 4.16 mₑ. At the edge's own wavevector, the next band lies 0.17 eV higher. Among the states within 0.1 eV of the edge, that vertical distance falls to about 0.10 eV.", "Holes, whose edge lies at Γ: 2.11 mₑ along c, 4.30 along b and 110 normal to the bc plane, with a harmonic mean of 4.19. Their density-of-states mass, with all bands and valleys, is 6.21 mₑ. At the edge's own wavevector, the next band lies 0.12 eV lower. Among the states within 0.1 eV of the edge, that vertical distance falls to about 0.04 eV."]}, "run_times": {"this_property": ["r²SCAN single point with band energies, 5 runs (34 atoms, 16 k-points): from 28 s (bands at 37 k-points) to 3.5 min (bands at 320 k-points) on 16 vCPUs (AMD EPYC), summing to 11 min.", "BoltzTraP2, band interpolation and Boltzmann transport (34 atoms, 12 bands, 531 irreducible k-points): 5 s on 4 vCPUs (AMD EPYC).", "Together these used 3.1 vCPU-hours."]}}